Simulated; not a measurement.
{"formula": "CoMn5Se12", "space_group": "C2/m", "property": "Bader charges", "method": {"name": "r²SCAN+rVV10, with Bader's analysis of the density", "program": "our DFT code", "known_error": "In our tests on over 100 crystals, our DFT code's and VASP's mean charges of an element differed by 0.01 e in the median, and by about 0.3 e at most, in perchlorates, where our DFT code's match a calculation with all the electrons."}, "notes": ["Sites are numbered by element in the order of the structure's list, and are given only where an element's atoms differ by 0.05 e or more.", "A Bader charge is not an oxidation state: in a salt it's usually smaller, and in an alloy it also counts how the atoms share the space.", "Our own script averages the atoms' charges, and gives any maximum of the density on a bond between two like atoms of a non-metal or metalloid to those atoms.", "Electrons between the atoms, as in an electride, count as an atom's unless the density has a maximum there.", "The remaining notes are on the crystal's structure and ground state.", "Without a U, r²SCAN+rVV10 can turn an insulating sulfide or selenide with moments into a metal, as r²SCAN did GaV₄S₈ in our tests, though most such metals had no gap in HSE06 either.", "r²SCAN+rVV10 can give a metal moments that are too large, or that the real one lacks, and can choose the wrong order."], "structure": {"cell": {"a": 6.115, "b": 10.595, "c": 11.629, "beta": 100}, "sites": [["Co", "2a", 0, 0, 0], ["Mn", "2d", 0, 0.5, 0.5], ["Mn", "4g", 0, 0.3333, 0], ["Mn", "4h", 0, 0.1666, 0.5], ["Se", "4i", 0.2071, 0, 0.6224], ["Se", "4i", 0.3624, 0, 0.1176], ["Se", "8j", 0.1229, 0.1617, 0.8824], ["Se", "8j", 0.207, 0.3333, 0.6224]], "relaxed_in": "r²SCAN+rVV10", "starting_structure": "a guess, made by putting other elements into another crystal's structure, and relaxing or resizing it with learned potentials"}, "values": {"mean_charges_e": {"Co": 0.6, "Mn": 1.14, "Se": -0.52}, "charges_of_unlike_sites_e": {"Se1": -0.56, "Se2": -0.49, "Se3": -0.49, "Se4": -0.56}, "mean_basin_volumes_Å3": {"Co": 10.2, "Mn": 10.1, "Se": 25.9}}, "ground_state": {"method": "r²SCAN+rVV10", "program": "our DFT code", "energy_above_hull_meV_per_atom": 19, "magnetic_order": "ferromagnetic"}, "run_times": {"this_property": ["Our DFT code, r²SCAN+rVV10 single point with Bader charges (18 atoms, 256 k-points, spin-polarised): 3.5 min on 16 vCPUs (Intel Xeon)."]}}